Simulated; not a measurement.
{"series": "Adsorption of the compounds MCl4 on bare bixbyite In₂O₃(111), beyond DFT", "what_changes": "the central atom M", "about": "These values are gathered from the members' own records, and the series may have further members that aren't given here. A pair of members is compared in the methods that have both. The methods disagree on it if two put it in opposite orders, each by more than any stated margin, and it's otherwise too close to tell if one is within that margin. Signs are counted likewise. A percentage is null where the mean size is within the margin. Agreement between methods doesn't show that they're right.", "quantities": [{"quantity": "adsorption energy, in eV", "methods_and_checks": ["Plane-wave PAW DFT, with one adsorbate in a periodic slab's cell. A learned potential proposed the poses, r²SCAN+rVV10 relaxed the best, and the other functionals took its lowest structure, which they relaxed again on metals and left as it was elsewhere, so another form may be lower in them. Each value is for the lowest structure found in which the adsorbate stays whole, counted from the clean slab and the free adsorbate, and is negative for binding. A member that reacted in every start, or in effect in its lowest structure, is missing. Reactions weren't searched for and no barrier was calculated, so a member with no remark on a lower product may be only metastable too. Members can also differ in their cell, as each one's coverage shows, and unlike surfaces in their slab's thickness and in how fully they're ended. The methods beyond DFT are single points on r²SCAN+rVV10's structures. The RPA takes the whole slab and PBEsol's orbitals, and rSE adds renormalised single excitations. A CCSD(T)-corrected value is RPA+rSE's on the slab, or failing that r²SCAN+rVV10's, plus CCSD(T)'s difference from it on a capped cluster."], "members": [{"member": "SiCl4", "note": "0.6 per nm²; Cl partly bonded to the surface's In at 3.10 Å; the search also met a lower product of a reaction, at -3.28 eV in r²SCAN+rVV10; in r²SCAN+rVV10 its class is unchecked against measurements; in RPA+rSE its class is unchecked against measurements", "RPA+rSE": -0.69, "RPA": -0.52, "r²SCAN+rVV10": -0.73, "rev-vdW-DF2": -0.53, "RPBE-D3": -0.54, "HSE06-D3": -0.84, "ωB97M-V": -0.77}, {"member": "TiCl4", "note": "0.6 per nm²; Ti bonded to the surface's O at 1.75 Å, with 1 Ti–Cl bond much stretched, with 1 In–O bond of the slab opened; the search also met a lower product of a reaction, at -3.20 eV in r²SCAN+rVV10; in r²SCAN+rVV10 its class is unchecked against measurements; its own record has a doubt; in RPA+rSE its class is unchecked against measurements", "RPA+rSE": -2.28, "RPA": -2.24, "r²SCAN+rVV10": -2.5, "rev-vdW-DF2": -1.95, "RPBE-D3": -1.86, "HSE06-D3": -2.76, "ωB97M-V": -2.69}, {"member": "HfCl4", "note": "0.6 per nm²; Hf bonded to the surface's O at 1.96 Å, with 1 Hf–Cl bond much stretched; the search also met a lower product of a reaction, at -3.62 eV in r²SCAN+rVV10; in r²SCAN+rVV10 its class is unchecked against measurements; its own record has a doubt; in RPA+rSE its class is unchecked against measurements", "RPA+rSE": -2.67, "RPA": -2.58, "r²SCAN+rVV10": -2.86, "rev-vdW-DF2": -2.38, "RPBE-D3": -2.26, "HSE06-D3": -3.06, "ωB97M-V": -3.02}], "agreement": {"margin": 0.05, "all methods": {"on_each_member's_sign": {"agree": 3, "disagree": 0}, "on_each_pair's_order": {"agree": 3, "disagree": 0}}, "RPA against RPA+rSE": {"on_each_member's_sign": {"agree": 3, "disagree": 0}, "on_each_pair's_order": {"agree": 3, "disagree": 0}, "mean_difference": 0.1, "mean_absolute_difference_as_percent_of_the_mean_size": 5.3, "mean_absolute_difference_in_changes_between_members_as_percent_of_their_mean_size": 6.6}, "r²SCAN+rVV10 against RPA+rSE": {"on_each_member's_sign": {"agree": 3, "disagree": 0}, "on_each_pair's_order": {"agree": 3, "disagree": 0}, "mean_difference": -0.15, "mean_absolute_difference_as_percent_of_the_mean_size": 8.0, "mean_absolute_difference_in_changes_between_members_as_percent_of_their_mean_size": 9.1}, "rev-vdW-DF2 against RPA+rSE": {"on_each_member's_sign": {"agree": 3, "disagree": 0}, "on_each_pair's_order": {"agree": 3, "disagree": 0}, "mean_difference": 0.26, "mean_absolute_difference_as_percent_of_the_mean_size": 13.8, "mean_absolute_difference_in_changes_between_members_as_percent_of_their_mean_size": 8.6}, "RPBE-D3 against RPA+rSE": {"on_each_member's_sign": {"agree": 3, "disagree": 0}, "on_each_pair's_order": {"agree": 3, "disagree": 0}, "mean_difference": 0.327, "mean_absolute_difference_as_percent_of_the_mean_size": 17.4, "mean_absolute_difference_in_changes_between_members_as_percent_of_their_mean_size": 13.6}, "HSE06-D3 against RPA+rSE": {"on_each_member's_sign": {"agree": 3, "disagree": 0}, "on_each_pair's_order": {"agree": 3, "disagree": 0}, "mean_difference": -0.34, "mean_absolute_difference_as_percent_of_the_mean_size": 18.1, "mean_absolute_difference_in_changes_between_members_as_percent_of_their_mean_size": 16.7}, "ωB97M-V against RPA+rSE": {"on_each_member's_sign": {"agree": 3, "disagree": 0}, "on_each_pair's_order": {"agree": 3, "disagree": 0}, "mean_difference": -0.28, "mean_absolute_difference_as_percent_of_the_mean_size": 14.9, "mean_absolute_difference_in_changes_between_members_as_percent_of_their_mean_size": 16.7}}}]}